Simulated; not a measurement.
{"formula": "LaNi3Al9", "space_group": "R32", "property": "orbital make-up of the electronic states", "method": {"name": "r²SCAN, with Löwdin's projections of the states", "program": "our DFT code", "known_error": "In our tests on 61 crystals, our DFT code and VASP agreed within 0.05 eV on a centre and 1 point on a share nine times in ten, but another choice of orbitals often changes a share by 10 to 60% of itself, and typically moves a centre by 0.1 eV, or by 0.3 for an early metal's d and 0.7 for a metal's p."}, "notes": ["Our DFT code projects the states on free atoms' orbitals, made orthogonal by Löwdin's method, and our own script averages over energy, so counts and shares are approximate.", "A shell's centre is the mean energy of the middle 80% of its filled states, over all its element's atoms, and its marks are the means around their 10% and 90% points. Its count includes its share of the bonds, so a formally empty shell has one too.", "Energies are from the Fermi level, and states are counted down to −12 eV, or −17 for La 5d and Al 3p. A shell may have gaps between its marks, so its centre is a mean and needn't be a level. Weight in a distant band can pull a mark far out, and the centre too.", "Densities of states are of both spins, and are converged to about 5%, except beside narrow peaks and in dips. Those at the Fermi level are averaged over about 0.1 eV, so beside a steep edge they take in its tail.", "The rest of the states lies in shells that aren't named, such as most elements' outer s, or in no orbital, as between the atoms. Most metals' empty p shells aren't projected on, so their neighbours' counts and shares take in part of that weight.", "The d shell of La is wide enough to take in part of the neighbours' states, so its weight in the filled states and at the Fermi level can be too high.", "The f shell of La is empty in the free atom, so its count is mixed in from other states, and its weight in the filled states and at the Fermi level depends much on the projection."], "structure": {"cell": {"a": 7.328, "c": 27.677}, "sites": [["La", "6c", 0, 0, 0.1667], ["Ni", "18f", 0, 0.6613, 0.4169], ["Al", "6c", 0, 0, 0.0506], ["Al", "6c", 0, 0, 0.2828], ["Al", "6c", 0, 0, 0.3848], ["Al", "9d", 0.6658, 0, 0], ["Al", "9e", 0.797, 0, 0.5], ["Al", "18f", 0, 0.3257, 0.4287]], "relaxed_in": "r²SCAN", "starting_structure": "a guess, made by putting other elements into another crystal's structure, and relaxing or resizing it with learned potentials"}, "values": {"filled_shells": {"La 5d": {"electrons_per_atom": 2.7, "centre_eV": -2.33, "lower_mark_eV": -5.8, "upper_mark_eV": -0.4}, "La 4f": {"electrons_per_atom": 0.2, "centre_eV": -1.87, "lower_mark_eV": -4.4, "upper_mark_eV": -0.3}, "Ni 3d": {"electrons_per_atom": 8.9, "centre_eV": -2.41, "lower_mark_eV": -3.5, "upper_mark_eV": -1.4}, "Al 3p": {"electrons_per_atom": 2.2, "centre_eV": -3.47, "lower_mark_eV": -7.7, "upper_mark_eV": -0.8}}, "states_at_the_fermi_level_per_eV_per_atom": 0.21, "mean_states_per_eV_per_atom_in_ranges_from_the_fermi_level": {"−1.5 to 0 eV": 0.53, "−0.3 to 0 eV": 0.29, "0 to 0.3 eV": 0.16, "0 to 1.5 eV": 0.24}, "shares_at_the_fermi_level_percent": {"Al 3p": 47, "Ni 3d": 20, "La 5d": 19, "La 4f": 2, "the rest": 12}, "states_at_the_fermi_level_per_eV_per_atom_of_its_element": {"La 5d": 0.52, "La 4f": 0.042, "Ni 3d": 0.18, "Al 3p": 0.14}}, "ground_state": {"method": "r²SCAN", "program": "our DFT code", "energy_above_hull_meV_per_atom": 14, "magnetic_order": "none"}, "notes_on_the_results": {"notes": ["Within 1.5 eV of the Fermi level the density of states, per eV and atom and averaged over about 0.1 eV, is highest (0.79) at −1.15 eV. Within 1.5 eV of the Fermi level it is lowest (0.11) at +0.60 eV."]}, "run_times": {"this_property": ["Our DFT code, r²SCAN single point with density of states (26 atoms, 6×6×6 k-mesh, 11×11×11 k-mesh for the density of states): 1.8 min on 16 vCPUs (AMD EPYC)."]}}